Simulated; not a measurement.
{"film": "amorphous In–Ga oxide (In:Ga = 3:1)", "defect": "two H in an oxygen vacancy", "series": "Pairs of H in oxygen vacancies in amorphous In–Ga oxide (In:Ga = 3:1), from site to site", "method": "Plane-wave PAW DFT in our DFT code, at the one k-point (¼, ¼, ¼) and at the film's own fixed lattice. r²SCAN found the structures, with the middle of a smooth cutoff at 330 eV in the searches and then at 540 eV. HSE06, DD-PBE0 and HISS are single points at those structures, at 510 eV. DD-PBE0 has 1/ε∞ = 0.255 of exact exchange, by the film's calculated ε∞, and HISS is a double range-separated hybrid. An even number of electrons was relaxed without spin, and then tested for a lower magnetic state in r²SCAN, but in the hybrids only at saddles with a narrow gap. \"HSE06, relaxed\" is no single point, but has each structure converged again in HSE06. At each charge DFT relaxed starting structures about the site, and for a full shell that stayed there a learned potential proposed more. The lowest form at the site was taken, which needn't be the lowest in the cell. Where hops were searched, it then settled, step by step, into any lower minimum that it reaches with its electrons kept, either over less than 0.2 eV or, if that minimum is no hop away, by a way no higher than its lowest hop. Values are for the settled form unless they say otherwise. At charge 0 only forms with both H on metals were searched, and others may lie lower. At +2, which was searched less widely, the pair is H₂, or one H on metal with a hydroxyl near it. A hop moves an O or H by over 1.5 Å to another site, or changes what an H is bonded to. It keeps any trapped electrons at every minimum and saddle on its way, and in r²SCAN has a barrier back of at least 0.15 eV. Its barrier is r²SCAN's highest saddle over the start, with no zero-point energy or correction for images. Where it has several, those within 0.1 eV of that one were tested too, and some lower ones, as where its prefactor is large. Its rate adds the waiting time over any of them that lengthens the wait by a quarter or more in some method. An untested one may still be the slowest. A rate is along that one way, and counts no time in any minimum but the start. A hop's end may fall further. A single hop may be undone, so these aren't the activation energies of diffusion. Climbing-image nudged elastic bands (NEBs) ran towards the likeliest neighbouring minima. A saddle was sought at each hump, and any that converged was relaxed down both sides, until saddles, or NEBs with no hump, joined the two ends, or a few rounds had run. The lowest hops found are given, with each sort of end in turn. Rates are from harmonic transition-state theory with quantum modes and no thermal expansion, times Skodje and Truhlar's tunnelling factor for a parabolic barrier. A prefactor is one saddle's rate divided by exp(−barrier/kT), so it includes the zero-point energy, which the barrier leaves out. Every method's rate has r²SCAN's prefactor, in which any other mode within 15 cm⁻¹ of zero counts as 15. The modes are the whole cell's, at the lower cutoff. Structures and charges are r²SCAN's. In, Ga and Zn count as bonded to O within 2.65, 2.35 and 2.5 Å, and to H within 2.45, 2.2 and 2.25. A bond to O is broken or made if it passes that by 0.15 Å on both sides. Coordinates are in Å from the O, the vacant site, the H or the middle of two H.", "film's_making": "The film is modelled by 8 cubic, periodic and stoichiometric cells of 180 atoms, with no surface and no hydrogen of their own. A learned potential cooled each from a melt, at 10 K/ps from 1,900 to 700 K, at no pressure. r²SCAN relaxed the cells to zero pressure, though a cube keeps a shear stress of about 1 GPa, and aged them: it put a vacancy (neutral, and +2) or a proton at each O, or a hydride beside each metal atom, relaxed, undid that and relaxed again, and kept any form that was over 0.04 eV lower with no O–O or metal–metal bond. A wider search can still find lower ones. A sputtered or ALD film isn't made so, and its structure may differ.", "known_errors": "At 34 sites r²SCAN's search was repeated with twice the effort and another seed. Of their 50 lowest barriers, 37 stayed within 0.05 eV. The rest moved by a median of 24%, and three several-fold, mostly as the defect began in another form. At the full cutoff and with opposite finite differences, 12 hops' r²SCAN prefactors moved by 0.08 of a decade (root mean square; 20%), but the harmonic approximation itself wasn't tested. Converged again in cells eight times as large, in r²SCAN at the lower cutoff, 61 barriers moved by 0.10 eV (root mean square; 12% of their mean), and most where the defect rearranges the film widely. Nine more had saddles whose filled level lay over r²SCAN's conduction edge or within 0.3 eV of it, and at least four of those ionised. Even with their electrons kept at the defect, the nine fell by 25% on average (17% in HSE06 at those structures), and two by over 75%. At the same structures, 31 r²SCAN barriers differed in VASP by 0.05 eV (root mean square; 6%). Against the RPA at the same structures, 36 barriers of defects with H were on average 12% lower in r²SCAN, and 7 to 8% in HSE06 and DD-PBE0, while HISS's scattered by 12%. For 24 of bare vacancies, the root mean square difference was 5% in HSE06 and DD-PBE0, 10% in r²SCAN and 14% in HISS.", "lab_check": "We found no measured barrier or rate that is known to be this defect's, so these values are unchecked. Models of films' anneals and transistors' drift that were built on like calculations have missed their tests against measurements.", "cell": {"atoms": "In54 Ga18 O108", "side_Å": 13.26, "film's_density_g/cm³": 6.51}, "site": "cell 4, site 170 (In3), an O that was chosen at random, apart from its cell's others", "charges": [{"charge": "0", "start": {"vacant_O_site_in_the_perfect_film": {"its_metals_(and_how_many_O_each_has)": "In at 2.06 Å (5 O), In at 2.07 Å (6 O), In at 2.10 Å (6 O)", "Bader_charge_e": -1.27, "electron's_potential_energy_over_the_mean_at_O_eV": 0.54}, "hydrogen_is": "two H on metals", "hydrogen": [{"nearest_O_Å": 2.317, "its_metals": "In at 1.83 Å (5 O), In at 1.98 Å (4 O)", "other_H_Å": 2.387, "Bader_charge_e": -0.45}, {"nearest_O_Å": 2.606, "its_metals": "In at 1.97 Å (6 O), In at 2.03 Å (5 O), In at 2.08 Å (4 O)", "other_H_Å": 2.387, "Bader_charge_e": -0.5}]}, "search": "61 relaxations at neighbouring places, 21 NEBs and 26 saddles", "ionising": "It can give electrons to the conduction band, as it becomes H₂. In r²SCAN the lowest such way found has its top 1.06 eV over the start. That is only an upper bound, and has no rate, since the band lies well over its true edge at this k-point.", "hops": [{"hop": "H moves among the metals", "saddles_on_the_way": 1, "H_moves_Å": [2.89, 0.09], "film's_change": {"furthest_move": "O by 1.19 Å", "move_over_0.5_Å": "4 O and 1 Ga", "bonds_broken": "3 In–O and 1 Ga–O", "bonds_made": "1 In–O"}, "saddle": {"its_unstable_mode_moves_most": "H", "hydrogen": [{"nearest_O_Å": 2.208, "its_metals": "In at 1.78 Å (6 O), In at 2.45 Å (5 O)", "other_H_Å": 3.804, "Bader_charge_e": -0.4}, {"nearest_O_Å": 2.652, "its_metals": "In at 2.02 Å (5 O), In at 2.03 Å (6 O), In at 2.15 Å (5 O)", "other_H_Å": 3.804, "Bader_charge_e": -0.49}], "atoms_within_3.5_Å_of_the_moving_H_xyz": "H 0.00 0.00 0.00; In -1.34 0.91 0.72; O 2.20 -0.01 0.15; O -2.23 -0.59 -0.77; In 1.32 -1.21 1.66; O -0.02 0.12 2.58; O 0.65 -0.18 -2.63; In 0.44 1.81 -2.01; In 1.94 -1.50 -1.30; O -0.31 2.76 -0.31; O 0.01 -2.62 -1.29; In -1.20 -1.19 -2.50; O -2.88 -0.06 1.90", "imaginary_wavenumber_cm⁻¹": 202}, "end": {"hydrogen_is": "two H on metals", "hydrogen": [{"nearest_O_Å": 2.293, "its_metals": "In at 1.80 Å (5 O), In at 1.92 Å (5 O)", "other_H_Å": 4.738, "Bader_charge_e": -0.42}, {"nearest_O_Å": 2.639, "its_metals": "In at 1.99 Å (6 O), In at 2.12 Å (5 O), In at 2.13 Å (5 O)", "other_H_Å": 4.738, "Bader_charge_e": -0.5}]}, "end_over_the_start_eV": {"r²SCAN": 0.44, "HSE06": 0.32, "DD-PBE0": 0.31, "HISS": 0.13, "HSE06, relaxed": 0.34}, "barrier_eV": {"r²SCAN": 0.75, "HSE06": 0.75, "DD-PBE0": 0.75, "HISS": 0.74, "HSE06, relaxed": 0.78}, "barrier's_range_across_methods": {"eV": 0.05, "percent_of_their_mean": 6}, "zero-point_change_eV": -0.03, "rates": {"100 °C": {"prefactor_THz": 35.0, "log10_of_the_rate_per_second": {"r²SCAN": 3.4, "HSE06": 3.4, "DD-PBE0": 3.4, "HISS": 3.6, "HSE06, relaxed": 3.0}, "range_in_decades": 0.6, "H's_rate_over_D's": 1.5}, "250 °C": {"prefactor_THz": 31.0, "log10_of_the_rate_per_second": {"r²SCAN": 6.2, "HSE06": 6.2, "DD-PBE0": 6.3, "HISS": 6.4, "HSE06, relaxed": 5.9}, "range_in_decades": 0.5, "H's_rate_over_D's": 1.3}, "400 °C": {"prefactor_THz": 29.0, "log10_of_the_rate_per_second": {"r²SCAN": 7.8, "HSE06": 7.8, "DD-PBE0": 7.8, "HISS": 7.9, "HSE06, relaxed": 7.6}, "range_in_decades": 0.4, "H's_rate_over_D's": 1.3}}}, {"hop": "H moves among the metals", "saddles_on_the_way": 2, "H_moves_Å": [2.14, 1.28], "film's_change": {"furthest_move": "O by 0.97 Å", "move_over_0.5_Å": "2 O and 1 In", "bonds_broken": "2 In–O", "bonds_made": "1 In–O and 1 Ga–O"}, "saddle": {"its_unstable_mode_moves_most": "H", "hydrogen": [{"nearest_O_Å": 2.435, "its_metals": "In at 2.10 Å (4 O), In at 2.14 Å (5 O)", "other_H_Å": 2.208, "Bader_charge_e": -0.5}, {"nearest_O_Å": 2.464, "its_metals": "In at 1.79 Å (5 O), In at 1.94 Å (4 O)", "other_H_Å": 2.208, "Bader_charge_e": -0.45}], "atoms_within_3.5_Å_of_the_moving_H_xyz": "H 0.00 0.00 0.00; In 0.79 -1.87 -0.56; In -2.03 0.44 -0.51; H -1.09 -1.92 -0.07; O -0.66 1.68 -1.64; O 1.89 -1.25 1.33; O 1.25 -0.70 -2.26; In 2.52 0.71 0.67; O -1.64 2.03 1.03; O 1.19 2.12 1.46; In -0.09 3.03 -0.10; O -1.22 -0.44 2.92; In -1.79 -2.13 1.57; In -0.49 1.62 2.75; O -2.58 -1.12 -1.97; In 0.08 0.76 -3.39; O -3.33 -0.81 0.70", "imaginary_wavenumber_cm⁻¹": 292}, "end": {"hydrogen_is": "two H on metals", "hydrogen": [{"nearest_O_Å": 2.554, "its_metals": "In at 1.79 Å (5 O), In at 2.36 Å (5 O)", "other_H_Å": 2.153, "Bader_charge_e": -0.46}, {"nearest_O_Å": 2.411, "its_metals": "In at 1.81 Å (5 O), In at 1.91 Å (5 O)", "other_H_Å": 2.153, "Bader_charge_e": -0.44}]}, "end_over_the_start_eV": {"r²SCAN": 0.79, "HSE06": 0.73, "DD-PBE0": 0.74, "HISS": 0.71, "HSE06, relaxed": 0.72}, "barrier_eV": {"r²SCAN": 0.98, "HSE06": 0.96, "DD-PBE0": 0.97, "HISS": 1.02, "HSE06, relaxed": 0.96}, "barrier's_range_across_methods": {"eV": 0.05, "percent_of_their_mean": 5}, "zero-point_change_eV": -0.06, "rates": {"100 °C": {"prefactor_THz": 19.0, "log10_of_the_rate_per_second": {"r²SCAN": 0.1, "HSE06": 0.2, "DD-PBE0": 0.2, "HISS": -0.5, "HSE06, relaxed": 0.2}, "range_in_decades": 0.7, "H's_rate_over_D's": 1.5}, "250 °C": {"prefactor_THz": 14.0, "log10_of_the_rate_per_second": {"r²SCAN": 3.7, "HSE06": 3.8, "DD-PBE0": 3.8, "HISS": 3.3, "HSE06, relaxed": 3.8}, "range_in_decades": 0.5, "H's_rate_over_D's": 1.4}, "400 °C": {"prefactor_THz": 12.0, "log10_of_the_rate_per_second": {"r²SCAN": 5.8, "HSE06": 5.9, "DD-PBE0": 5.8, "HISS": 5.5, "HSE06, relaxed": 5.9}, "range_in_decades": 0.4, "H's_rate_over_D's": 1.3}}}, {"hop": "from two H on metals to one H on metal and a hydroxyl", "saddles_on_the_way": 2, "H_moves_Å": [0.06, 2.23], "film's_change": {"furthest_move": "O by 0.79 Å", "move_over_0.5_Å": "1 O", "bonds_made": "1 Ga–O"}, "saddle": {"its_unstable_mode_moves_most": "H", "hydrogen": [{"nearest_O_Å": 2.491, "its_metals": "In at 1.86 Å (5 O), In at 1.95 Å (4 O)", "other_H_Å": 2.987, "Bader_charge_e": -0.46}, {"nearest_O_Å": 1.406, "next_O_Å": 2.62, "between_those_O_Å": 2.77, "nearest_O's_metals": "In at 2.09 Å (5 O), In at 2.09 Å (5 O), In at 2.33 Å (5 O)", "its_metals": "In at 2.11 Å (5 O), In at 2.13 Å (4 O)", "other_H_Å": 2.987, "Bader_charge_e": -0.12}], "atoms_within_3.5_Å_of_the_moving_H_xyz": "H 0.00 0.00 0.00; O -1.08 0.15 -0.89; In -0.66 1.91 0.57; In 2.08 -0.41 0.12; In -0.15 -0.77 2.49; O -1.88 0.57 1.73; In -2.51 -0.98 0.14; O 1.10 -1.78 -1.72; O -1.20 -2.25 1.19; In -0.56 -0.57 -2.78; O 1.61 -1.95 1.47; H 2.52 1.32 0.91; O 0.85 2.97 -0.55; O 2.77 0.73 -1.50; In 0.64 -3.35 0.33", "imaginary_wavenumber_cm⁻¹": 1339}, "end": {"hydrogen_is": "one H on metal and a hydroxyl", "hydrogen": [{"nearest_O_Å": 2.334, "its_metals": "In at 1.82 Å (5 O), In at 1.97 Å (4 O)", "other_H_Å": 3.842, "Bader_charge_e": -0.45}, {"nearest_O_Å": 0.978, "next_O_Å": 2.26, "between_those_O_Å": 2.89, "nearest_O's_metals": "In at 2.15 Å (5 O), In at 2.17 Å (5 O), In at 2.52 Å (5 O)", "other_H_Å": 3.842, "Bader_charge_e": 0.55}], "trapped_electrons": {"of_the_highest_filled_level": "In with 5 O has 12% (and gains 0.42 e), In with 6 O has 11% (and gains 0.39 e), In with 4 O has 7% (and gains 0.37 e)", "closest_of_those_metals": "In–In at 3.10 Å, against 3.24 in the perfect film"}}, "end_over_the_start_eV": {"r²SCAN": 0.42, "HSE06": 0.36, "DD-PBE0": 0.38, "HISS": 0.61, "HSE06, relaxed": 0.36}, "barrier_eV": {"r²SCAN": 1.32, "HSE06": 1.45, "DD-PBE0": 1.47, "HISS": 1.76}, "barrier's_range_across_methods": {"eV": 0.44, "percent_of_their_mean": 29}, "zero-point_change_eV": -0.12, "rates": {"100 °C": {"prefactor_THz": 3600.0, "log10_of_the_rate_per_second": {"HSE06": -4.0, "DD-PBE0": -4.3, "HISS": -8.2}, "range_in_decades": 4.2, "H's_rate_over_D's": 5.1}, "250 °C": {"prefactor_THz": 810.0, "log10_of_the_rate_per_second": {"HSE06": 1.0, "DD-PBE0": 0.7, "HISS": -2.1}, "range_in_decades": 3.0, "H's_rate_over_D's": 2.4}, "400 °C": {"prefactor_THz": 470.0, "log10_of_the_rate_per_second": {"HSE06": 3.8, "DD-PBE0": 3.6, "HISS": 1.5}, "range_in_decades": 2.3, "H's_rate_over_D's": 1.9}}, "notes": ["At the saddle, in r²SCAN, the highest filled level lies over the conduction edge or within 0.3 eV of it, so in a larger cell the band may take its electrons.", "At the saddle, relaxing in HSE06 led to another structure, with a move of 0.6 Å, so that has no value.", "At the end, in r²SCAN, the highest filled level lies over the conduction edge or within 0.3 eV of it, so in a larger cell the band may take its electrons."]}]}], "note_on_the_runs": "A run of rough relaxations has up to four, with the time of all and the steps of the longest.", "run_times": ["rough r²SCAN relaxations of a search, in our DFT code, 16 runs (181 atoms): 369 to 1,059 s each on 8 vCPUs (AMD EPYC).", "rough r²SCAN bands, with their saddles and descents, in our DFT code, 21 runs (181 atoms): 135 to 2,470 s each on 8 vCPUs (AMD EPYC).", "r²SCAN saddle search and single point, in our DFT code, 4 runs (181 atoms): 206 to 381 s each on 8 vCPUs (AMD EPYC).", "single points in HSE06, DD-PBE0, HISS, with the search for lower states, in our DFT code, 6 runs (181 atoms): 38 to 126 s each on one H200.", "HSE06 saddle search and single point, in our DFT code, 3 runs (181 atoms): 29 to 52 s each on one H200.", "r²SCAN relaxation and single point, in our DFT code, 3 runs (181 atoms): 204 to 297 s each on 8 vCPUs (AMD EPYC).", "HSE06 relaxation and single point, in our DFT code, 3 runs (181 atoms): 21 to 24 s each on one H200.", "the whole cell's rough r²SCAN force constants, by finite differences, in our DFT code, 4 runs (181 atoms): 198 to 227 s each on one H200."]}